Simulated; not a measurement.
{"material": "Fm-3m CoSi₂(111) on P-3m1 Ba₅Nb₄O₁₅(0001)", "family": "metals on semiconductors and insulators", "design": {"substrate": "Ba5Nb4O15", "film": "CoSi2", "fit": 1}, "method": "One abrupt interface between two stoichiometric slabs in vacuum, at 0 K, with the film strained to the substrate. Indices are on the axes of each space group's standard setting. Each crystal was relaxed beforehand in r²SCAN+rVV10 in VASP. The learned potential PET-MAD ranked its faces and endings, and with D3 chose the arrangement, and but for magnetic metals and some other magnets set the film's thinning and inner displacements and each slab's far face, which DFT holds as they are. r²SCAN+rVV10 in our DFT code (PAW, 480 eV, dipole correction) relaxed up to 6 Å on each side of the interface, and the same atoms of each slab alone, for up to three pairs of endings. The values are those of the pair with the highest work of separation less the cost of its two cuts, which is the potential's less what the bare slabs gain in DFT. Band edges are those of the unstrained bulk crystals in HSE06, plus any spin–orbit shift from r²SCAN in VASP, lined up by the atoms' potentials in each slab's middle, and followed to the interface along any field there.", "check_against_measurements": {"summary": "The barriers were compared with published measurements on 249 pairs, whatever face was measured and with a pair's two barriers related by its measured gap, and were 0.45 eV off for electrons and 0.53 for holes (root mean square), with the largest misses on wide gaps. Their differences between two substrates under one metal beat predicting none, though for electrons only narrowly without the gaps of over 5 eV, but those between two metals on one substrate didn't: they were 0.44 eV off against 0.38, though 70% of those measured at 0.2 eV or more had the right sign. The works were compared with those of 62 pairs, mostly from liquid drops on ceramics or glass and then raised by 28% (the median by which the solid metals' calculated surface energies exceed their liquids' measured surface tensions), and were 0.76 J/m² too high on average, most of all on nitrides, SiC and diamond, and their differences were worse than predicting none (1.04 against 0.54 J/m²). The dipole is unchecked. Where two metals' barriers were calculated to differ by 0.65 eV or more, the measured difference was typically a third of that, so a ranking of metals is the calculation's, and may not hold in real contacts. The 25 electron barriers that were calculated at 0.6 eV or less, with 1.5 eV or more for holes, were 0.5 eV too low on average. About a fifth of the library was added after this comparison: most of its magnets, ordered alloys and semimetals, every crystal of over 24 atoms, and those with Pr, Nd or a noble gas. Eleven electron barriers with those metals, seven of them Cr's, were then 0.77 eV off, or 0.43 without Cr on BN, which was 2.2 eV too low. Three more were stopped unfinished.", "properties": {"electron barrier": {"bar": "missed, with an error in a change of substrate of 0.63 eV, against a bar of 0.40 and 1.31 for predicting no change", "least_change_taken_as_resolved": "0.65 eV"}, "hole barrier": {"bar": "missed, with an error in a change of substrate of 0.80 eV, against a bar of 0.40 and 1.71 for predicting no change", "least_change_taken_as_resolved": "0.8 eV"}}, "failed": {"a barrier's change between two metals on one substrate": "an error of 0.44 eV, against a bar of 0.40 and 0.38 for predicting no change", "work of separation": "an error in a change of 1.04 J/m², against a bar of 0.45 and 0.54 for predicting no change"}}, "known_limit": "Against measurements of liquid metals on crystals with a gap, this method's works of separation did worse than predicting no change. They are those of ideal, clean faces, and can be many times the measured ones, above all on diamond, SiC and nitrides.", "warnings": ["Nothing tests how far the two crystals would react in time, or whether this interface could be grown. Other faces, endings or oxygen contents can give very different values."], "substrate": {"formula": "Ba5Nb4O15", "space_group": "P-3m1", "lattice_lengths_A": [5.789, 5.789, 11.753], "face": "(0001)", "cells_in_the_ending": 1, "outer_planes_before_relaxing": "Ba, O₃ at 0.5 Å, Nb at 1.3 Å, BaO₃ at 2.7 Å", "on_the_relaxed_bare_face": "each element's outermost atom lies at a depth of 0.0 Å for Ba, 0.3 Å for O and 1.1 Å for Nb", "hse06_gap_eV": 4.1, "r2scan_rvv10_gap_without_spin_orbit_coupling_eV": 3.18, "spin_orbit_coupling_included": true, "bare_ionisation_energy_eV": 5.95, "bare_electron_affinity_eV": 1.85}, "film": {"formula": "CoSi2", "space_group": "Fm-3m", "lattice_lengths_A": [5.308, 5.308, 5.308], "face": "(111)", "cells_in_the_ending": 1, "outer_planes_before_relaxing": "Si, Co at 0.8 Å, Si at 1.5 Å", "on_the_relaxed_bare_face": "each element's outermost atom lies at a depth of 0.0 Å for Si and 0.6 Å for Co", "note": "The lattice lengths are the unstrained crystal's, and the bare levels the strained film's.", "bare_work_function_eV": 5.2}, "fit": "7 cells of CoSi₂(111) on 3 of Ba₅Nb₄O₁₅(0001), with [2-31] along [1-100], in 87.1 Å² and 228 atoms; the film is strained by +1.0% and +1.0% in the plane and −0.6% along its normal", "values": {"electron_barrier_eV": 2.54, "hole_barrier_eV": 1.56, "work_of_separation_J_per_m2": 0.4, "shortest_distance_across_A": 3.29, "interface_dipole_eV": 0.81}, "standard_errors": {}, "definitions": {"electron_barrier_eV": "The substrate's conduction edge less the Fermi level.", "hole_barrier_eV": "The Fermi level less the substrate's valence edge.", "work_of_separation_J_per_m2": "The energy to part the interface into two relaxed slabs, with the film still strained.", "shortest_distance_across_A": "The shortest distance between an atom of the substrate and one of the film.", "interface_dipole_eV": "How far joining raises the film's levels against the substrate's, from where a common vacuum level puts them."}, "search": ["the learned potential PET-MAD, with D3's dispersion, relaxed 32 placings, and has a work of separation of 0.58 J/m² for this one", "Ba₅Nb₄O₁₅ ends, before relaxing and in one cell of its face, in Ba, O₃ at 0.5 Å, Nb at 1.3 Å, BaO₃ at 2.7 Å", "CoSi₂ ends, before relaxing and in one cell of its face, in Si, Co at 0.8 Å, Si at 1.5 Å"], "other_endings": [], "bonding": "shortest distance across 3.29 Å (Si–Ba, the film's atom first); contacts within 1.17 times their covalent radii and 0.7 Å of both atoms' shortest: Si–Ba 8.0 per nm² at 3.29–3.77 Å, Co–Ba 1.1 per nm² at 3.66 Å", "structure": {"cell_A": [[0.0, 10.027, 0.0], [-8.684, -5.013, 0.0], [0.0, 0.0, 48.0]], "symbols": "Ba O O O Nb Ba O O O Nb Ba O O O Nb O O O Ba Nb O O O Ba Ba O O O Nb Ba O O O Nb Ba O O O Nb O O O Ba Nb O O O Ba Ba O O O Nb Ba O O O Nb Ba O O O Nb O O O Ba Nb O O O Ba Ba O O O Nb Ba O O O Nb Ba O O O Nb O O O Ba Nb O O O Ba Ba O O O Nb Ba O O O Nb Ba O O O Nb O O O Ba Nb O O O Ba Ba O O O Nb Ba O O O Nb Ba O O O Nb O O O Ba Nb O O O Ba Si Co Si Si Co Si Si Co Si Si Co Si Si Co Si Si Co Si Si Co Si Si Co Si Si Co Si Si Co Si Si Co Si Si Co Si Si Co Si Si Co Si Si Co Si Si Co Si Si Co Si Si Co Si Si Co Si Si Co Si Si Co Si Si Co Si Si Co Si Si Co Si Si Co Si Si Co Si Si Co Si Si Co Si", "substrate_atoms": 144, "positions_from_the_learned_potential_A": [[-5.79, 3.35, 6.53], [-2.89, 3.38, 6.79], [-4.38, 0.83, 6.79], [-1.42, 0.81, 6.79], [-5.79, 0.0, 7.6], [-2.9, 1.67, 8.85], [-5.79, 1.72, 9.1], [-4.38, 4.15, 9.1], [-7.2, 4.16, 9.1], [-5.79, 3.34, 10.14], [-5.79, -0.0, 11.38], [-1.45, 2.51, 11.38], [-4.34, 2.51, 11.38], [-5.79, 5.01, 11.38], [-2.89, 1.67, 12.61], [-2.89, 3.32, 13.64], [-4.32, 0.85, 13.64], [-1.47, 0.85, 13.64], [-5.79, 3.34, 13.83], [-5.79, -0.0, 15.11], [-5.79, 1.65, 15.94], [-4.32, 4.19, 15.94], [-7.26, 4.19, 15.94], [-2.89, 1.67, 16.41], [-5.79, 3.34, 18.09], [-2.89, 3.37, 18.57], [-4.36, 0.82, 18.57], [-1.43, 0.82, 18.57], [-5.79, -0.0, 19.4], [-2.89, 1.67, 20.67], [-5.79, 1.7, 20.87], [-4.36, 4.17, 20.87], [-7.21, 4.17, 20.87], [-5.79, 3.34, 21.89], [-5.79, -0.0, 23.13], [-1.45, 2.51, 23.13], [-4.34, 2.51, 23.13], [-5.79, 5.01, 23.13], [-2.9, 1.67, 24.39], [-2.95, 3.32, 25.39], [-4.3, 0.81, 25.39], [-1.45, 0.89, 25.39], [-5.79, 3.34, 25.69], [-5.77, 0.01, 26.91], [-5.59, 1.63, 27.73], [-4.4, 4.36, 27.72], [-7.37, 4.06, 27.71], [-2.89, 1.67, 28.23], [-8.68, -1.67, 6.53], [-5.78, -1.64, 6.79], [-7.27, -4.19, 6.79], [-4.32, 5.82, 6.79], [-0.0, 0.0, 7.6], [-5.79, -3.34, 8.85], [-0.0, 1.72, 9.1], [-7.27, -0.86, 9.1], [-1.41, 4.16, 9.1], [-8.68, -1.67, 10.14], [0.0, 0.0, 11.38], [-4.34, 7.52, 11.38], [-7.24, -2.51, 11.38], [-0.0, 5.01, 11.38], [-5.79, -3.34, 12.61], [-5.79, -1.7, 13.64], [-7.21, 5.86, 13.64], [-4.36, 5.86, 13.64], [-0.0, 3.34, 13.83], [0.0, 0.0, 15.11], [-0.0, 1.65, 15.94], [-7.22, -0.82, 15.94], [-1.47, 4.19, 15.94], [-5.79, -3.34, 16.41], [-0.0, 3.34, 18.09], [-5.79, -1.65, 18.57], [-7.26, -4.19, 18.57], [-4.32, 5.84, 18.57], [0.0, 0.0, 19.4], [-5.79, -3.34, 20.67], [-8.68, -3.32, 20.87], [-7.26, -0.85, 20.87], [-1.43, 4.17, 20.87], [-0.0, 3.34, 21.89], [0.0, 0.0, 23.13], [-4.34, 7.52, 23.13], [-7.24, -2.51, 23.13], [-0.0, 5.01, 23.13], [-5.79, -3.34, 24.39], [-5.84, -1.7, 25.39], [-7.19, 5.83, 25.39], [-4.35, 5.91, 25.4], [-8.68, -1.67, 25.68], [-0.01, 0.01, 26.9], [-8.51, -3.38, 27.71], [-7.28, -0.65, 27.71], [-1.58, 4.03, 27.72], [-5.79, 6.68, 28.1], [-2.89, -1.67, 6.53], [-8.68, 3.38, 6.79], [-1.48, 5.84, 6.79], [-7.21, 0.81, 6.79], [-2.9, 5.01, 7.6], [-0.0, 6.69, 8.85], [-2.9, 6.73, 9.1], [-1.48, 9.17, 9.1], [-4.3, -0.86, 9.1], [-2.89, -1.67, 10.14], [-2.89, 5.01, 11.38], [-7.24, 2.51, 11.38], [-1.45, 7.52, 11.38], [-2.89, -0.0, 11.38], [-8.68, 1.67, 12.61], [-8.68, 3.32, 13.64], [-1.43, 5.86, 13.64], [-7.26, 0.85, 13.64], [-2.89, 8.36, 13.83], [-2.89, 5.01, 15.11], [-2.89, 6.66, 15.94], [-1.43, 9.2, 15.94], [-4.36, -0.82, 15.94], [-8.68, 1.67, 16.41], [-2.89, 8.36, 18.09], [-0.0, 8.38, 18.57], [-1.47, 5.84, 18.57], [-7.22, 0.82, 18.57], [-2.89, 5.01, 19.4], [-8.68, 1.67, 20.67], [-2.89, 6.71, 20.87], [-1.47, -0.85, 20.87], [-4.32, -0.85, 20.87], [-2.89, 8.36, 21.89], [-2.89, 5.01, 23.13], [-7.24, 2.51, 23.13], [-1.45, 7.52, 23.13], [-2.89, -0.0, 23.13], [-0.0, 6.69, 24.38], [-0.06, 8.32, 25.4], [-1.39, 5.82, 25.4], [-7.24, 0.9, 25.41], [-2.9, -1.67, 25.68], [-2.9, 5.0, 26.91], [-2.71, 6.63, 27.71], [-1.51, -0.64, 27.73], [-4.46, -0.98, 27.71], [-8.68, 1.67, 28.04], [-4.12, -1.92, 41.47], [-4.53, 0.22, 40.86], [-2.46, -0.49, 40.11], [-4.54, 0.22, 38.57], [-2.47, -0.49, 37.82], [-4.12, -1.92, 37.07], [-2.48, -0.49, 35.53], [-4.13, -1.92, 34.77], [-4.53, 0.23, 34.02], [-4.14, -1.92, 32.49], [-4.53, 0.24, 31.71], [-2.47, -0.51, 31.14], [-0.4, 8.82, 41.47], [-0.81, 0.94, 40.86], [-7.43, 5.24, 40.11], [-0.82, 0.94, 38.57], [-7.43, 5.24, 37.82], [-0.4, 8.82, 37.07], [-7.43, 5.24, 35.52], [-0.41, 8.83, 34.78], [-0.82, 0.95, 34.02], [-0.42, 8.84, 32.51], [-0.83, 0.95, 31.71], [-7.45, 5.24, 31.13], [-1.64, 5.24, 41.47], [-2.05, 7.38, 40.86], [-8.67, 1.66, 40.11], [-2.06, 7.39, 38.57], [-8.67, 1.66, 37.82], [-1.64, 5.24, 37.07], [-8.67, 1.66, 35.52], [-1.65, 5.23, 34.79], [-2.06, 7.39, 34.05], [-1.66, 5.22, 32.51], [-2.07, 7.38, 31.77], [-8.68, 1.66, 31.28], [-5.36, 4.52, 41.47], [-5.77, 6.67, 40.86], [-3.71, 5.95, 40.11], [-5.78, 6.67, 38.57], [-3.71, 5.96, 37.82], [-5.36, 4.52, 37.07], [-3.71, 5.96, 35.52], [-5.36, 4.53, 34.77], [-5.78, 6.67, 34.0], [-5.37, 4.53, 32.49], [-5.78, 6.67, 31.67], [-3.71, 5.96, 31.13], [-6.6, 0.94, 41.47], [-7.01, 3.09, 40.86], [-4.95, 2.37, 40.11], [-7.02, 3.09, 38.57], [-4.95, 2.38, 37.82], [-6.6, 0.94, 37.07], [-4.95, 2.38, 35.53], [-6.6, 0.94, 34.78], [-7.02, 3.1, 34.05], [-6.59, 0.94, 32.51], [-7.03, 3.1, 31.77], [-4.98, 2.39, 31.14], [-7.84, -2.64, 41.47], [-8.25, -0.49, 40.86], [-6.19, -1.21, 40.11], [-8.26, -0.49, 38.57], [-6.19, -1.2, 37.82], [-7.84, -2.64, 37.07], [-6.19, -1.21, 35.52], [-7.85, -2.64, 34.77], [-8.26, -0.49, 34.05], [-7.85, -2.64, 32.49], [-8.26, -0.49, 31.77], [-6.2, -1.19, 31.13], [-2.88, 1.66, 41.47], [-3.29, 3.8, 40.86], [-1.22, 3.09, 40.11], [-3.3, 3.81, 38.57], [-1.23, 3.09, 37.82], [-2.88, 1.66, 37.07], [-1.23, 3.09, 35.53], [-2.89, 1.66, 34.78], [-3.3, 3.81, 34.02], [-2.89, 1.66, 32.49], [-3.3, 3.8, 31.71], [-1.22, 3.11, 31.14]], "relaxed_positions_A": [[-5.79, 3.35, 6.53], [-2.89, 3.38, 6.79], [-4.38, 0.83, 6.79], [-1.42, 0.81, 6.79], [-5.79, 0.0, 7.6], [-2.9, 1.67, 8.85], [-5.79, 1.72, 9.1], [-4.38, 4.15, 9.1], [-7.2, 4.16, 9.1], [-5.79, 3.34, 10.14], [-5.79, 0.0, 11.38], [-1.45, 2.51, 11.38], [-4.34, 2.51, 11.38], [-5.79, 5.01, 11.38], [-2.89, 1.67, 12.61], [-2.89, 3.32, 13.64], [-4.32, 0.85, 13.64], [-1.47, 0.85, 13.64], [-5.79, 3.34, 13.83], [-5.79, 0.0, 15.11], [-5.79, 1.65, 15.94], [-4.32, 4.19, 15.94], [-7.26, 4.19, 15.94], [-2.89, 1.67, 16.41], [-5.79, 3.34, 18.09], [-2.89, 3.37, 18.57], [-4.36, 0.82, 18.57], [-1.43, 0.82, 18.57], [-5.79, 0.0, 19.4], [-2.89, 1.67, 20.67], [-5.79, 1.7, 20.87], [-4.36, 4.17, 20.87], [-7.21, 4.17, 20.87], [-5.79, 3.34, 21.89], [-5.79, 0.0, 23.13], [-1.45, 2.51, 23.13], [-4.34, 2.51, 23.13], [-5.79, 5.01, 23.13], [-2.89, 1.67, 24.36], [-2.92, 3.31, 25.4], [-4.3, 0.83, 25.4], [-1.46, 0.88, 25.4], [-5.79, 3.34, 25.65], [-5.77, 0.01, 26.9], [-5.66, 1.63, 27.74], [-4.37, 4.29, 27.71], [-7.33, 4.11, 27.72], [-2.89, 1.67, 28.04], [-8.68, -1.67, 6.53], [-5.78, -1.64, 6.79], [-7.27, -4.19, 6.79], [-4.32, 5.82, 6.79], [-0.0, 0.0, 7.6], [-5.79, -3.34, 8.85], [-0.0, 1.72, 9.1], [-7.27, -0.86, 9.1], [-1.41, 4.16, 9.1], [-8.68, -1.67, 10.14], [0.0, 0.0, 11.38], [-4.34, 7.52, 11.38], [-7.24, -2.51, 11.38], [0.0, 5.01, 11.38], [-5.79, -3.34, 12.61], [-5.79, -1.7, 13.64], [-7.21, 5.86, 13.64], [-4.36, 5.86, 13.64], [0.0, 3.34, 13.83], [0.0, 0.0, 15.11], [0.0, 1.65, 15.94], [-7.22, -0.82, 15.94], [-1.47, 4.19, 15.94], [-5.79, -3.34, 16.41], [0.0, 3.34, 18.09], [-5.79, -1.65, 18.57], [-7.26, -4.19, 18.57], [-4.32, 5.84, 18.57], [0.0, 0.0, 19.4], [-5.79, -3.34, 20.67], [-8.68, -3.32, 20.87], [-7.26, -0.85, 20.87], [-1.43, 4.17, 20.87], [0.0, 3.34, 21.89], [0.0, 0.0, 23.13], [-4.34, 7.52, 23.13], [-7.24, -2.51, 23.13], [0.0, 5.01, 23.13], [-5.79, -3.34, 24.35], [-5.82, -1.71, 25.4], [-7.19, 5.84, 25.4], [-4.36, 5.89, 25.4], [-8.68, -1.67, 25.65], [-0.01, 0.01, 26.9], [-8.57, -3.37, 27.71], [-7.24, -0.72, 27.72], [-1.55, 4.08, 27.74], [-5.79, 6.68, 27.94], [-2.89, -1.67, 6.53], [-8.68, 3.38, 6.79], [-1.48, 5.84, 6.79], [-7.21, 0.81, 6.79], [-2.9, 5.01, 7.6], [-0.0, 6.69, 8.85], [-2.9, 6.73, 9.1], [-1.48, 9.17, 9.1], [-4.3, -0.86, 9.1], [-2.89, -1.67, 10.14], [-2.89, 5.01, 11.38], [-7.24, 2.51, 11.38], [-1.45, 7.52, 11.38], [-2.89, 0.0, 11.38], [-8.68, 1.67, 12.61], [-8.68, 3.32, 13.64], [-1.43, 5.86, 13.64], [-7.26, 0.85, 13.64], [-2.89, 8.36, 13.83], [-2.89, 5.01, 15.11], [-2.89, 6.66, 15.94], [-1.43, 9.2, 15.94], [-4.36, -0.82, 15.94], [-8.68, 1.67, 16.41], [-2.89, 8.36, 18.09], [0.0, 8.38, 18.57], [-1.47, 5.84, 18.57], [-7.22, 0.82, 18.57], [-2.89, 5.01, 19.4], [-8.68, 1.67, 20.67], [-2.89, 6.71, 20.87], [-1.47, -0.85, 20.87], [-4.32, -0.85, 20.87], [-2.89, 8.36, 21.89], [-2.89, 5.01, 23.13], [-7.24, 2.51, 23.13], [-1.45, 7.52, 23.13], [-2.89, 0.0, 23.13], [0.0, 6.68, 24.35], [-0.04, 8.31, 25.41], [-1.39, 5.84, 25.41], [-7.25, 0.89, 25.41], [-2.9, -1.67, 25.65], [-2.9, 5.0, 26.9], [-2.79, 6.63, 27.72], [-1.48, -0.7, 27.74], [-4.42, -0.92, 27.71], [-8.68, 1.67, 27.9], [-4.14, -1.92, 41.36], [-4.55, 0.23, 40.76], [-2.49, -0.49, 40.01], [-4.56, 0.23, 38.46], [-2.49, -0.49, 37.71], [-4.14, -1.92, 36.97], [-2.48, -0.5, 35.4], [-4.13, -1.93, 34.68], [-4.53, 0.22, 33.91], [-4.14, -1.92, 32.37], [-4.53, 0.23, 31.62], [-2.47, -0.52, 30.98], [-0.42, 8.82, 41.36], [-0.83, 0.94, 40.76], [-7.45, 5.24, 40.01], [-0.84, 0.94, 38.46], [-7.45, 5.24, 37.71], [-0.42, 8.82, 36.97], [-7.43, 5.23, 35.4], [-0.41, 8.81, 34.68], [-0.82, 0.94, 33.91], [-0.43, 8.85, 32.39], [-0.83, 0.95, 31.62], [-7.45, 5.23, 30.99], [-1.66, 5.24, 41.36], [-2.07, 7.39, 40.76], [-8.69, 1.66, 40.01], [-2.08, 7.39, 38.46], [-8.69, 1.66, 37.71], [-1.66, 5.24, 36.97], [-8.68, 1.64, 35.4], [-1.65, 5.22, 34.68], [-2.06, 7.38, 33.95], [-1.67, 5.21, 32.39], [-2.07, 7.38, 31.69], [-8.68, 1.66, 31.19], [-5.38, 4.53, 41.36], [-5.79, 6.67, 40.76], [-3.73, 5.96, 40.01], [-5.8, 6.67, 38.46], [-3.73, 5.96, 37.71], [-5.38, 4.53, 36.97], [-3.72, 5.94, 35.4], [-5.36, 4.51, 34.68], [-5.78, 6.66, 33.9], [-5.37, 4.52, 32.37], [-5.78, 6.67, 31.6], [-3.71, 5.95, 30.99], [-6.62, 0.94, 41.36], [-7.03, 3.09, 40.76], [-4.97, 2.37, 40.01], [-7.04, 3.09, 38.46], [-4.97, 2.38, 37.71], [-6.62, 0.94, 36.97], [-4.95, 2.36, 35.4], [-6.6, 0.93, 34.68], [-7.01, 3.09, 33.95], [-6.58, 0.94, 32.39], [-7.03, 3.1, 31.69], [-4.99, 2.38, 30.98], [-7.86, -2.64, 41.36], [-8.27, -0.49, 40.76], [-6.21, -1.21, 40.01], [-8.28, -0.49, 38.46], [-6.21, -1.2, 37.71], [-7.87, -2.64, 36.97], [-6.2, -1.22, 35.4], [-7.85, -2.66, 34.68], [-8.25, -0.5, 33.95], [-7.85, -2.65, 32.38], [-8.25, -0.49, 31.69], [-6.2, -1.19, 31.0], [-2.9, 1.66, 41.36], [-3.31, 3.81, 40.76], [-1.25, 3.09, 40.01], [-3.32, 3.81, 38.46], [-1.25, 3.1, 37.71], [-2.9, 1.66, 36.97], [-1.23, 3.07, 35.4], [-2.89, 1.65, 34.68], [-3.3, 3.79, 33.91], [-2.89, 1.65, 32.38], [-3.31, 3.79, 31.62], [-1.21, 3.11, 30.98]], "largest_force_eV_per_A": 0.038}, "run_times": ["structure search with the learned potential PET-MAD and D3 (228 atoms): 461 s on 16 vCPUs (AMD EPYC).", "r²SCAN+rVV10 potentials and edges of a bulk crystal in our DFT code (24 atoms): 6 s on 16 vCPUs (AMD EPYC).", "HSE06 band edges of a bulk crystal in our DFT code (24 atoms): 9 s on 60 vCPUs (AMD EPYC).", "r²SCAN+rVV10 relaxation of a slab in our DFT code, 3 runs (84 to 228 atoms): 108 to 1,246 s each on 16 vCPUs (AMD EPYC, Intel Xeon).", "r²SCAN+rVV10 single point of a slab in our DFT code (228 atoms): 442 s on 60 vCPUs (Intel Xeon).", "r²SCAN+rVV10 single point of a slab in our DFT code, 2 runs (84 to 144 atoms): 88 to 239 s each on 16 vCPUs (AMD EPYC, Intel Xeon)."]}